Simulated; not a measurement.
{"material": "Fm-3m GeTe(100) on F-43m ZnS(110)", "family": "junctions of semiconductors and insulators", "design": {"substrate": "ZnS", "film": "GeTe Fm-3m", "fit": 1}, "method": "One abrupt interface between two stoichiometric slabs in vacuum, at 0 K, with the film strained to the substrate. Indices are on the axes of each space group's standard setting. Each crystal was relaxed beforehand in r²SCAN+rVV10 in VASP. The learned potential PET-MAD ranked its faces and endings, and with D3 chose the arrangement, and but for magnetic metals and some other magnets set the film's thinning and inner displacements and each slab's far face, which DFT holds as they are. r²SCAN+rVV10 in our DFT code (PAW, 480 eV, dipole correction) relaxed up to 6 Å on each side of the interface, and the same atoms of each slab alone, for up to three pairs of endings. The values are those of the pair with the highest work of separation less the cost of its two cuts, which is the potential's less what the bare slabs gain in DFT. Band edges are those of the unstrained bulk crystals in HSE06, plus any spin–orbit shift from r²SCAN in VASP, lined up by the atoms' potentials in each slab's middle, and followed to the interface along any field there.", "check_against_measurements": {"summary": "The valence offsets were compared with published measurements on 103 pairs, whatever face was measured, and the conduction offsets on 40, many of them derived from measured gaps. They were 0.91 and 0.93 eV off (root mean square). Half of the valence offsets were within 0.38 eV, but 19 missed by over 1 eV, and the worst by 3.9 eV. Sorted afterwards, those with a face that is said to be made neutral by a partly filled plane, or with a warning of a field, did no better than predicting no change, and those with a gap of over 6 eV were about 1.2 eV off. The work and the dipole are unchecked. About a fifth of the library was added after this comparison: most of its magnets, ordered alloys and semimetals, every crystal of over 24 atoms, and those with Pr, Nd or a noble gas.", "properties": {"valence offset": {"bar": "missed, with a mean error in a change of 0.92 eV, against a bar of 0.35 and 1.76 for predicting no change", "least_change_taken_as_resolved": "0.95 eV"}, "conduction offset": {"bar": "missed, with a mean error in a change of 0.70 eV, against a bar of 0.35 and 1.42 for predicting no change", "least_change_taken_as_resolved": "0.95 eV"}}}, "known_limit": "Our DFT code often warns that a k-mesh, which is shifted off Γ, lacks the crystal's symmetry. For 107 bulk crystals with that warning, the HSE06 gaps were within 0.1 eV of VASP's. Its effect on the slabs is untested.", "warnings": ["Spin–orbit coupling may close or invert GeTe's gap, which these edges don't allow for, so they may be out by a few tenths of an eV.", "Nothing tests how far the two crystals would react in time, or whether this interface could be grown. Other faces, endings or oxygen contents can give very different values."], "caution": "Some of these results are doubtful; see the notes after them.", "substrate": {"formula": "ZnS", "space_group": "F-43m", "lattice_lengths_A": [5.37, 5.37, 5.37], "face": "(110)", "cells_in_the_ending": 1, "outer_planes_before_relaxing": "ZnS, ZnS at 1.9 Å", "on_the_relaxed_bare_face": "each element's outermost atom lies at a depth of 0.0 Å for S and 0.6 Å for Zn", "hse06_gap_eV": 3.4, "r2scan_rvv10_gap_without_spin_orbit_coupling_eV": 2.7, "spin_orbit_coupling_included": true, "bare_ionisation_energy_eV": 6.79, "bare_electron_affinity_eV": 3.39}, "film": {"formula": "GeTe", "space_group": "Fm-3m", "lattice_lengths_A": [5.945, 5.945, 5.945], "face": "(100)", "cells_in_the_ending": 1, "outer_planes_before_relaxing": "GeTe, GeTe at 3.0 Å", "on_the_relaxed_bare_face": "each element's outermost atom lies at a depth of 0.0 Å for Te and 0.2 Å for Ge", "note": "The lattice lengths are the unstrained crystal's, and the bare levels the strained film's.", "hse06_gap_eV": 0.28, "r2scan_rvv10_gap_without_spin_orbit_coupling_eV": 0.12, "spin_orbit_coupling_included": true, "bare_ionisation_energy_eV": 4.25, "bare_electron_affinity_eV": 3.96}, "fit": "6 cells of GeTe(100) on 5 of ZnS(110), with [01-3] along [1-11], in 102.0 Å² and 196 atoms; the film is strained by +1.0% and −4.8% in the plane and +0.1% along its normal", "values": {"valence_offset_eV": 1.89, "conduction_offset_eV": -1.23, "work_of_separation_J_per_m2": 0.36, "shortest_distance_across_A": 2.48, "interface_dipole_eV": -0.65, "alignment": "straddling (type I), with the lower conduction edge in GeTe and the higher valence edge in GeTe"}, "standard_errors": {}, "definitions": {"valence_offset_eV": "The film's valence edge less the substrate's.", "conduction_offset_eV": "The film's conduction edge less the substrate's.", "work_of_separation_J_per_m2": "The energy to part the interface into two relaxed slabs, with the film still strained.", "shortest_distance_across_A": "The shortest distance between an atom of the substrate and one of the film.", "interface_dipole_eV": "How far joining raises the film's levels against the substrate's, from where a common vacuum level puts them."}, "search": ["the learned potential PET-MAD, with D3's dispersion, relaxed 32 placings, and has a work of separation of 0.33 J/m² for this one", "ZnS ends, before relaxing and in one cell of its face, in ZnS, ZnS at 1.9 Å", "GeTe ends, before relaxing and in one cell of its face, in GeTe, GeTe at 3.0 Å"], "other_endings": [], "bonding": "shortest distance across 2.48 Å (Ge–S, the film's atom first); contacts within 1.17 times their covalent radii and 0.7 Å of both atoms' shortest: Ge–S 1.0 per nm² at 2.48 Å, Ge–Zn 1.0 per nm² at 2.52 Å, Te–Zn 1.0 per nm² at 2.79 Å", "structure": {"cell_A": [[-7.595, 5.37, 0.0], [-3.798, -10.741, 0.0], [0.0, 0.0, 56.0]], "symbols": "Zn S Zn S Zn S Zn S Zn S Zn S Zn S Zn S Zn S Zn S Zn S Zn S Zn S Zn S Zn S Zn S Zn S Zn S Zn S Zn S Zn S Zn S Zn S Zn S Zn S Zn S Zn S Zn S Zn S Zn S Zn S Zn S Zn S Zn S Zn S Zn S Zn S Zn S Zn S Zn S Zn S Zn S Zn S Zn S Zn S Zn S Zn S Zn S Zn S Zn S Ge Te Ge Te Ge Te Ge Te Ge Te Ge Te Ge Te Ge Te Ge Te Ge Te Ge Te Ge Te Ge Te Ge Te Ge Te Ge Te Ge Te Ge Te Ge Te Ge Te Ge Te Ge Te Ge Te Ge Te Ge Te Ge Te Ge Te Ge Te Ge Te Ge Te Ge Te Ge Te Ge Te Ge Te Ge Te Ge Te Ge Te Ge Te Ge Te Ge Te Ge Te Ge Te Ge Te Ge Te Ge Te Ge Te Ge Te Ge Te", "substrate_atoms": 100, "positions_from_the_learned_potential_A": [[-5.7, -2.3, 7.91], [-3.8, -1.25, 7.34], [-7.59, -5.37, 9.28], [-5.7, -4.03, 9.38], [-5.7, -2.67, 11.29], [-7.59, -1.32, 11.24], [-3.8, -0.0, 13.16], [-5.7, -4.03, 13.16], [-5.7, -2.69, 15.06], [-3.8, -1.34, 15.06], [-7.6, -5.37, 16.96], [-5.7, -4.03, 16.96], [-5.7, -2.69, 18.86], [-7.6, -1.34, 18.86], [-7.59, -5.39, 20.77], [-5.7, -4.04, 20.74], [-5.69, -2.72, 22.65], [-7.58, -1.34, 22.63], [-7.45, -5.3, 24.54], [-5.66, -3.89, 24.57], [-5.7, 3.07, 7.91], [-7.6, -6.62, 7.34], [-7.59, -0.0, 9.28], [-5.7, 1.34, 9.38], [-5.7, 2.7, 11.29], [-7.59, 4.05, 11.24], [-7.6, -5.37, 13.16], [-5.7, 1.34, 13.16], [-5.7, 2.69, 15.06], [-7.6, -6.71, 15.06], [-7.6, 0.0, 16.96], [-5.7, 1.34, 16.96], [-5.7, 2.69, 18.86], [-7.6, 4.03, 18.86], [-7.6, 0.02, 20.73], [-5.69, 1.36, 20.78], [-5.67, 2.66, 22.73], [-7.6, 3.98, 22.63], [-7.63, 0.33, 24.18], [-5.71, 1.4, 24.68], [-1.9, -2.3, 7.91], [-7.6, 4.12, 7.34], [-3.8, -5.37, 9.28], [-1.9, -4.03, 9.38], [-1.9, -2.67, 11.29], [-3.8, -1.32, 11.24], [-0.0, -0.0, 13.16], [-1.9, -4.03, 13.16], [-1.9, -2.69, 15.06], [-7.6, 4.03, 15.06], [-3.8, -5.37, 16.96], [-1.9, -4.03, 16.96], [-1.9, -2.69, 18.86], [-3.8, -1.34, 18.86], [-3.8, -5.38, 20.76], [-1.91, -4.02, 20.77], [-1.94, -2.74, 22.73], [-3.8, -1.35, 22.61], [-3.82, -5.27, 24.53], [-1.92, -3.96, 24.67], [-5.7, -7.67, 7.91], [-3.8, -6.62, 7.34], [-3.8, -0.0, 9.28], [-5.7, -9.4, 9.38], [-5.7, -8.05, 11.29], [-7.59, -6.69, 11.24], [-3.8, -5.37, 13.16], [-1.9, 1.34, 13.16], [-5.7, -8.06, 15.06], [-3.8, -6.71, 15.06], [-3.8, 0.0, 16.96], [-1.9, 1.34, 16.96], [-5.7, -8.06, 18.86], [-7.6, -6.71, 18.86], [-3.79, 0.02, 20.72], [-5.69, -9.38, 20.79], [-5.69, -8.05, 22.72], [-7.59, -6.71, 22.7], [-3.83, 0.3, 24.15], [-5.73, -9.35, 24.68], [-9.5, -2.3, 7.91], [-7.6, -1.25, 7.34], [-7.59, 5.37, 9.28], [-9.49, -4.03, 9.38], [-9.49, -2.67, 11.29], [-3.8, -6.69, 11.24], [-7.6, -0.0, 13.16], [-9.49, -4.03, 13.16], [-9.49, -2.69, 15.06], [-7.6, -1.34, 15.06], [0.0, 0.0, 16.96], [-9.49, -4.03, 16.96], [-9.49, -2.69, 18.86], [-3.8, -6.71, 18.86], [-0.01, -0.0, 20.73], [-9.49, -4.04, 20.75], [-9.5, -2.63, 22.59], [-3.81, -6.7, 22.68], [-3.87, -10.45, 24.12], [-9.49, -4.02, 24.46], [-7.59, 0.31, 48.44], [-5.01, -0.59, 48.66], [-4.81, -0.59, 45.78], [-7.82, 0.31, 45.66], [-7.73, 0.31, 42.67], [-4.88, -0.59, 42.67], [-4.88, -0.59, 39.69], [-7.73, 0.31, 39.69], [-7.73, 0.31, 36.72], [-4.88, -0.59, 36.72], [-4.88, -0.59, 33.74], [-7.73, 0.31, 33.74], [-7.88, 0.29, 30.63], [-4.84, -0.58, 30.65], [-5.18, -0.68, 27.85], [-7.77, 0.2, 27.84], [-9.49, -5.06, 48.44], [-6.91, -5.96, 48.66], [-6.71, -5.96, 45.78], [-9.72, -5.06, 45.66], [-9.63, -5.06, 42.67], [-6.78, -5.96, 42.67], [-6.78, -5.96, 39.69], [-9.63, -5.06, 39.69], [-9.63, -5.06, 36.72], [-6.78, -5.96, 36.72], [-6.78, -5.96, 33.74], [-9.63, -5.06, 33.74], [-9.7, -4.99, 30.65], [-6.73, -5.96, 30.89], [-7.2, -5.95, 26.98], [-9.57, -4.93, 27.83], [-3.79, -6.85, 48.44], [-8.81, -2.38, 48.66], [-8.61, -2.38, 45.78], [-4.03, -6.85, 45.66], [-3.94, -6.85, 42.67], [-8.68, -2.38, 42.67], [-8.68, -2.38, 39.69], [-3.94, -6.85, 39.69], [-3.94, -6.85, 36.72], [-8.68, -2.38, 36.72], [-8.68, -2.38, 33.74], [-3.94, -6.85, 33.74], [-4.1, -6.84, 30.93], [-8.62, -2.37, 30.85], [-9.07, -2.59, 26.47], [-3.93, -6.77, 26.83], [-5.69, -3.27, 48.44], [-3.11, -4.17, 48.66], [-2.91, -4.17, 45.78], [-5.92, -3.27, 45.66], [-5.83, -3.27, 42.67], [-2.99, -4.17, 42.67], [-2.99, -4.17, 39.69], [-5.83, -3.27, 39.69], [-5.83, -3.27, 36.72], [-2.99, -4.17, 36.72], [-2.99, -4.17, 33.74], [-5.83, -3.27, 33.74], [-6.03, -3.3, 30.68], [-2.93, -4.18, 30.71], [-3.22, -4.25, 27.87], [-5.87, -3.46, 27.94], [-1.89, -1.48, 48.44], [-6.91, 2.99, 48.66], [-6.71, 2.99, 45.78], [-2.13, -1.48, 45.66], [-2.04, -1.48, 42.67], [-6.78, 2.99, 42.67], [-6.78, 2.99, 39.69], [-2.04, -1.48, 39.69], [-2.04, -1.48, 36.72], [-6.78, 2.99, 36.72], [-6.78, 2.99, 33.74], [-2.04, -1.48, 33.74], [-2.18, -1.47, 30.54], [-6.73, 3.02, 30.67], [-7.04, 2.88, 27.82], [-2.01, -1.46, 27.7], [-3.79, 2.1, 48.44], [-5.01, -9.54, 48.66], [-4.81, -9.54, 45.78], [-4.03, 2.1, 45.66], [-3.94, 2.1, 42.67], [-4.88, -9.54, 42.67], [-4.88, -9.54, 39.69], [-3.94, 2.1, 39.69], [-3.94, 2.1, 36.72], [-4.88, -9.54, 36.72], [-4.88, -9.54, 33.74], [-3.94, 2.1, 33.74], [-4.06, 2.17, 30.61], [-4.81, -9.54, 30.71], [-5.1, -9.48, 27.84], [-3.88, 2.21, 27.82]], "relaxed_positions_A": [[-5.7, -2.3, 7.91], [-3.8, -1.25, 7.34], [-7.59, -5.37, 9.28], [-5.7, -4.03, 9.38], [-5.7, -2.67, 11.29], [-7.59, -1.32, 11.24], [-3.8, 0.0, 13.16], [-5.7, -4.03, 13.16], [-5.7, -2.69, 15.06], [-3.8, -1.34, 15.06], [-7.6, -5.37, 16.96], [-5.7, -4.03, 16.96], [-5.7, -2.69, 18.86], [-7.6, -1.34, 18.86], [-7.59, -5.39, 20.78], [-5.7, -4.03, 20.73], [-5.7, -2.72, 22.65], [-7.58, -1.33, 22.63], [-7.44, -5.36, 24.63], [-5.66, -3.91, 24.56], [-5.7, 3.07, 7.91], [-7.6, -6.62, 7.34], [-7.59, -0.0, 9.28], [-5.7, 1.34, 9.38], [-5.7, 2.7, 11.29], [-7.59, 4.05, 11.24], [-7.6, -5.37, 13.16], [-5.7, 1.34, 13.16], [-5.7, 2.69, 15.06], [-7.6, -6.71, 15.06], [-7.6, 0.0, 16.96], [-5.7, 1.34, 16.96], [-5.7, 2.69, 18.86], [-7.6, 4.03, 18.86], [-7.59, 0.02, 20.73], [-5.69, 1.37, 20.77], [-5.66, 2.67, 22.73], [-7.6, 3.99, 22.64], [-7.62, 0.31, 24.2], [-5.71, 1.41, 24.68], [-1.9, -2.3, 7.91], [-7.6, 4.12, 7.34], [-3.8, -5.37, 9.28], [-1.9, -4.03, 9.38], [-1.9, -2.67, 11.29], [-3.8, -1.32, 11.24], [0.0, 0.0, 13.16], [-1.9, -4.03, 13.16], [-1.9, -2.69, 15.06], [-7.6, 4.03, 15.06], [-3.8, -5.37, 16.96], [-1.9, -4.03, 16.96], [-1.9, -2.69, 18.86], [-3.8, -1.34, 18.86], [-3.8, -5.37, 20.76], [-1.9, -4.02, 20.77], [-1.94, -2.74, 22.74], [-3.8, -1.35, 22.61], [-3.83, -5.27, 24.52], [-1.92, -3.96, 24.68], [-5.7, -7.67, 7.91], [-3.8, -6.62, 7.34], [-3.8, -0.0, 9.28], [-5.7, -9.4, 9.38], [-5.7, -8.05, 11.29], [-7.59, -6.69, 11.24], [-3.8, -5.37, 13.16], [-1.9, 1.34, 13.16], [-5.7, -8.06, 15.06], [-3.8, -6.71, 15.06], [-3.8, 0.0, 16.96], [-1.9, 1.34, 16.96], [-5.7, -8.06, 18.86], [-7.6, -6.71, 18.86], [-3.79, 0.02, 20.73], [-5.69, -9.38, 20.79], [-5.69, -8.04, 22.73], [-7.59, -6.7, 22.71], [-3.83, 0.3, 24.15], [-5.72, -9.35, 24.69], [-9.5, -2.3, 7.91], [-7.6, -1.25, 7.34], [-7.59, 5.37, 9.28], [-9.49, -4.03, 9.38], [-9.49, -2.67, 11.29], [-3.8, -6.69, 11.24], [-7.6, 0.0, 13.16], [-9.49, -4.03, 13.16], [-9.49, -2.69, 15.06], [-7.6, -1.34, 15.06], [0.0, 0.0, 16.96], [-9.49, -4.03, 16.96], [-9.49, -2.69, 18.86], [-3.8, -6.71, 18.86], [-0.01, -0.0, 20.74], [-9.49, -4.04, 20.75], [-9.49, -2.63, 22.6], [-3.8, -6.7, 22.67], [-3.85, -10.44, 24.14], [-9.47, -4.0, 24.48], [-7.54, 0.32, 48.44], [-4.97, -0.58, 48.66], [-4.76, -0.58, 45.78], [-7.78, 0.32, 45.66], [-7.69, 0.32, 42.67], [-4.84, -0.57, 42.67], [-4.84, -0.57, 39.69], [-7.69, 0.32, 39.69], [-7.69, 0.32, 36.72], [-4.84, -0.57, 36.72], [-4.84, -0.57, 33.74], [-7.69, 0.32, 33.74], [-7.88, 0.3, 30.6], [-4.83, -0.56, 30.7], [-5.12, -0.68, 27.92], [-7.73, 0.2, 27.82], [-9.44, -5.05, 48.44], [-6.86, -5.95, 48.66], [-6.66, -5.95, 45.78], [-9.68, -5.05, 45.66], [-9.59, -5.05, 42.67], [-6.74, -5.94, 42.67], [-6.74, -5.94, 39.69], [-9.59, -5.05, 39.69], [-9.59, -5.05, 36.72], [-6.74, -5.94, 36.72], [-6.74, -5.94, 33.74], [-9.59, -5.05, 33.74], [-9.7, -4.99, 30.56], [-6.73, -5.94, 30.83], [-7.2, -5.98, 27.06], [-9.65, -4.97, 27.77], [-3.74, -6.84, 48.44], [-8.76, -2.37, 48.66], [-8.56, -2.37, 45.78], [-3.98, -6.84, 45.66], [-3.89, -6.84, 42.67], [-8.64, -2.36, 42.67], [-8.64, -2.36, 39.69], [-3.89, -6.84, 39.69], [-3.89, -6.84, 36.72], [-8.64, -2.36, 36.72], [-8.64, -2.36, 33.74], [-3.89, -6.84, 33.74], [-4.08, -6.83, 30.9], [-8.65, -2.36, 30.8], [-9.09, -2.6, 26.48], [-3.95, -6.77, 26.87], [-5.64, -3.26, 48.44], [-3.07, -4.16, 48.66], [-2.86, -4.16, 45.78], [-5.88, -3.26, 45.66], [-5.79, -3.26, 42.67], [-2.94, -4.15, 42.67], [-2.94, -4.15, 39.69], [-5.79, -3.26, 39.69], [-5.79, -3.26, 36.72], [-2.94, -4.15, 36.72], [-2.94, -4.15, 33.74], [-5.79, -3.26, 33.74], [-6.03, -3.27, 30.61], [-2.95, -4.17, 30.68], [-3.21, -4.24, 27.84], [-5.87, -3.4, 27.88], [-1.84, -1.47, 48.44], [-6.86, 3.0, 48.66], [-6.66, 3.0, 45.78], [-2.08, -1.47, 45.66], [-1.99, -1.47, 42.67], [-6.74, 3.01, 42.67], [-6.74, 3.01, 39.69], [-1.99, -1.47, 39.69], [-1.99, -1.47, 36.72], [-6.74, 3.01, 36.72], [-6.74, 3.01, 33.74], [-1.99, -1.47, 33.74], [-2.16, -1.46, 30.51], [-6.74, 3.02, 30.68], [-7.02, 2.86, 27.86], [-2.03, -1.44, 27.66], [-3.74, 2.11, 48.44], [-4.97, -9.53, 48.66], [-4.76, -9.53, 45.78], [-3.98, 2.11, 45.66], [-3.89, 2.11, 42.67], [-4.84, -9.52, 42.67], [-4.84, -9.52, 39.69], [-3.89, 2.11, 39.69], [-3.89, 2.11, 36.72], [-4.84, -9.52, 36.72], [-4.84, -9.52, 33.74], [-3.89, 2.11, 33.74], [-4.06, 2.18, 30.53], [-4.82, -9.51, 30.69], [-5.13, -9.47, 27.82], [-3.96, 2.18, 27.77]], "largest_force_eV_per_A": 0.023}, "notes_on_the_results": {"warnings": ["Alone, the slab of GeTe has states deep in its gap, as a face that isn't fully reconstructed does. Its bare levels, the dipole and the work may therefore be far from a real surface's, and so may the line-up where the crystals hardly bond.", "The joined cell has next to no gap in r²SCAN, so the offsets depend on how the states there are filled.", "The joined cell has rearranged, moving an atom of Ge in GeTe by 1.4 Å, and another search could end elsewhere."]}, "run_times": ["structure search with the learned potential PET-MAD and D3 (196 atoms): 315 s on 16 vCPUs (AMD EPYC).", "r²SCAN+rVV10 potentials and edges of a bulk crystal in our DFT code, 2 runs (2 atoms): 3 to 4 s each on 16 vCPUs (AMD EPYC).", "HSE06 band edges of a bulk crystal in our DFT code, 2 runs (2 atoms): 5 to 9 s each on 16 vCPUs (AMD EPYC, Intel Xeon).", "r²SCAN+rVV10 relaxation of a slab in our DFT code, 3 runs (96 to 196 atoms): 67 to 708 s each on 16 vCPUs (AMD EPYC).", "r²SCAN+rVV10 single point of a slab in our DFT code, 3 runs (96 to 196 atoms): 55 to 347 s each on 16 vCPUs (AMD EPYC)."]}